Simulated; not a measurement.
{"material": "F-43m GaSb(110) on I4₁/amd HfSiO₄(100)", "family": "junctions of semiconductors and insulators", "design": {"substrate": "HfSiO4", "film": "GaSb", "fit": 1}, "method": "One abrupt interface between two stoichiometric slabs in vacuum, at 0 K, with the film strained to the substrate. Indices are on the axes of each space group's standard setting. Each crystal was relaxed beforehand in r²SCAN+rVV10 in VASP. The learned potential PET-MAD ranked its faces and endings, and with D3 chose the arrangement, and but for magnetic metals and some other magnets set the film's thinning and inner displacements and each slab's far face, which DFT holds as they are. r²SCAN+rVV10 in our DFT code (PAW, 480 eV, dipole correction) relaxed up to 6 Å on each side of the interface, and the same atoms of each slab alone, for up to three pairs of endings. The values are those of the pair with the highest work of separation less the cost of its two cuts, which is the potential's less what the bare slabs gain in DFT. Band edges are those of the unstrained bulk crystals in HSE06, plus any spin–orbit shift from r²SCAN in VASP, lined up by the atoms' potentials in each slab's middle, and followed to the interface along any field there.", "check_against_measurements": {"summary": "The valence offsets were compared with published measurements on 103 pairs, whatever face was measured, and the conduction offsets on 40, many of them derived from measured gaps. They were 0.91 and 0.93 eV off (root mean square). Half of the valence offsets were within 0.38 eV, but 19 missed by over 1 eV, and the worst by 3.9 eV. Sorted afterwards, those with a face that is said to be made neutral by a partly filled plane, or with a warning of a field, did no better than predicting no change, and those with a gap of over 6 eV were about 1.2 eV off. The work and the dipole are unchecked. About a fifth of the library was added after this comparison: most of its magnets, ordered alloys and semimetals, every crystal of over 24 atoms, and those with Pr, Nd or a noble gas.", "properties": {"valence offset": {"bar": "missed, with a mean error in a change of 0.92 eV, against a bar of 0.35 and 1.76 for predicting no change", "least_change_taken_as_resolved": "0.95 eV"}, "conduction offset": {"bar": "missed, with a mean error in a change of 0.70 eV, against a bar of 0.35 and 1.42 for predicting no change", "least_change_taken_as_resolved": "0.95 eV"}}}, "known_limit": "Our DFT code often warns that a k-mesh, which is shifted off Γ, lacks the crystal's symmetry. For 107 bulk crystals with that warning, the HSE06 gaps were within 0.1 eV of VASP's. Its effect on the slabs is untested.", "warnings": ["Nothing tests how far the two crystals would react in time, or whether this interface could be grown. Other faces, endings or oxygen contents can give very different values."], "substrate": {"formula": "HfSiO4", "space_group": "I4_1/amd", "lattice_lengths_A": [6.557, 6.557, 5.963], "face": "(100)", "cells_in_the_ending": 1, "outer_planes_before_relaxing": "O₂, Hf₂Si₂O₄ at 1.2 Å, O₂ at 2.4 Å", "on_the_relaxed_bare_face": "each element's outermost atom lies at a depth of 0.0 Å for O, 1.1 Å for Si and 1.2 Å for Hf", "hse06_gap_eV": 7.29, "r2scan_rvv10_gap_without_spin_orbit_coupling_eV": 6.06, "spin_orbit_coupling_included": true, "bare_ionisation_energy_eV": 9.15, "bare_electron_affinity_eV": 1.86}, "film": {"formula": "GaSb", "space_group": "F-43m", "lattice_lengths_A": [6.11, 6.11, 6.11], "face": "(110)", "cells_in_the_ending": 1, "outer_planes_before_relaxing": "GaSb, GaSb at 2.2 Å", "on_the_relaxed_bare_face": "each element's outermost atom lies at a depth of 0.0 Å for Sb and 0.8 Å for Ga", "note": "The lattice lengths are the unstrained crystal's, and the bare levels the strained film's.", "hse06_gap_eV": 0.61, "r2scan_rvv10_gap_without_spin_orbit_coupling_eV": 0.49, "spin_orbit_coupling_included": true, "bare_ionisation_energy_eV": 4.56, "bare_electron_affinity_eV": 3.94}, "fit": "3 cells of GaSb(110) on 2 of HfSiO₄(100), with [001] along [001], in 78.2 Å² and 210 atoms; the film is strained by +1.2% and −2.4% in the plane and +0.8% along its normal", "values": {"valence_offset_eV": 4.61, "conduction_offset_eV": -2.07, "work_of_separation_J_per_m2": 0.69, "shortest_distance_across_A": 2.06, "interface_dipole_eV": 0.01, "alignment": "straddling (type I), with the lower conduction edge in GaSb and the higher valence edge in GaSb"}, "standard_errors": {}, "definitions": {"valence_offset_eV": "The film's valence edge less the substrate's.", "conduction_offset_eV": "The film's conduction edge less the substrate's.", "work_of_separation_J_per_m2": "The energy to part the interface into two relaxed slabs, with the film still strained.", "shortest_distance_across_A": "The shortest distance between an atom of the substrate and one of the film.", "interface_dipole_eV": "How far joining raises the film's levels against the substrate's, from where a common vacuum level puts them."}, "search": ["the learned potential PET-MAD, with D3's dispersion, relaxed 32 placings, and has a work of separation of 0.65 J/m² for this one", "HfSiO₄ ends, before relaxing and in one cell of its face, in O₂, Hf₂Si₂O₄ at 1.2 Å, O₂ at 2.4 Å", "GaSb ends, before relaxing and in one cell of its face, in GaSb, GaSb at 2.2 Å"], "other_endings": [], "bonding": "shortest distance across 2.06 Å (Ga–O, the film's atom first); contacts within 1.17 times their covalent radii and 0.7 Å of both atoms' shortest: Ga–O 3.8 per nm² at 2.06–2.10 Å, Sb–Hf 3.8 per nm² at 3.13–3.21 Å", "structure": {"cell_A": [[5.963, 0.0, 0.0], [0.0, 13.114, 0.0], [0.0, 0.0, 56.0]], "symbols": "O O Hf Hf Si Si O O O O O O O O Hf Hf Si Si O O O O O O O O Hf Hf Si Si O O O O O O O O Hf Hf Si Si O O O O O O O O Hf Hf Si Si O O O O O O O O Hf Hf Si Si O O O O O O O O Hf Hf Si Si O O O O O O O O Hf Hf Si Si O O O O O O O O Hf Hf Si Si O O O O O O O O Hf Hf Si Si O O O O O O O O Hf Hf Si Si O O O O O O O O Hf Hf Si Si O O O O O O Ga Sb Ga Sb Ga Sb Ga Sb Ga Sb Ga Sb Ga Sb Ga Sb Ga Sb Ga Sb Ga Sb Ga Sb Ga Sb Ga Sb Ga Sb Ga Sb Ga Sb Ga Sb Ga Sb Ga Sb Ga Sb Ga Sb Ga Sb Ga Sb Ga Sb Ga Sb Ga Sb Ga Sb Ga Sb Ga Sb Ga Sb Ga Sb Ga Sb", "substrate_atoms": 144, "positions_from_the_learned_potential_A": [[4.72, 3.28, 6.71], [5.71, 0.0, 6.71], [1.42, 13.11, 7.94], [3.05, 3.28, 7.94], [5.93, 3.28, 7.77], [4.51, 13.11, 7.77], [1.11, 2.09, 7.76], [3.36, 1.18, 7.76], [1.11, 4.46, 7.76], [3.36, 5.37, 7.76], [5.49, 13.11, 9.11], [4.95, 3.28, 9.11], [1.88, 6.56, 9.96], [2.59, 3.28, 9.96], [4.49, 3.28, 11.17], [5.94, 6.56, 11.17], [2.97, 6.56, 11.17], [1.5, 3.28, 11.17], [4.04, 5.34, 11.18], [0.43, 4.49, 11.18], [4.04, 1.21, 11.18], [0.43, 2.06, 11.18], [2.57, 3.28, 12.39], [1.9, 6.56, 12.39], [4.89, 3.28, 13.24], [5.55, 6.56, 13.24], [1.49, 6.56, 14.45], [2.98, 3.28, 14.45], [0.0, 3.28, 14.45], [4.47, 6.56, 14.45], [1.08, 2.07, 14.45], [3.4, 1.21, 14.45], [1.08, 4.49, 14.45], [3.4, 5.34, 14.45], [5.55, 0.0, 15.67], [4.89, 3.28, 15.67], [1.9, 6.56, 16.52], [2.57, 3.28, 16.52], [4.47, 3.28, 17.73], [0.0, 6.56, 17.73], [2.98, 6.56, 17.73], [1.49, 3.28, 17.73], [4.06, 5.34, 17.73], [0.41, 4.49, 17.73], [4.06, 1.21, 17.73], [0.41, 2.07, 17.73], [2.57, 3.28, 18.95], [1.9, 6.56, 18.95], [4.89, 3.28, 19.8], [5.55, 6.56, 19.8], [1.48, 6.56, 20.99], [2.97, 3.29, 21.0], [5.96, 3.27, 21.0], [4.47, 6.56, 21.01], [1.07, 2.06, 21.02], [3.4, 1.21, 21.03], [1.07, 4.48, 21.02], [3.4, 5.34, 21.01], [5.57, 0.0, 22.21], [4.89, 3.26, 22.23], [1.89, 6.56, 23.03], [2.56, 3.27, 23.12], [4.46, 3.29, 24.24], [0.03, 0.0, 24.2], [3.0, 13.11, 24.31], [1.51, 3.31, 24.37], [4.04, 5.35, 24.24], [0.35, 4.45, 24.36], [4.1, 1.2, 24.24], [0.47, 2.04, 24.33], [2.62, 3.46, 25.55], [2.03, 13.11, 25.62], [4.72, 9.83, 6.71], [5.71, 6.56, 6.71], [1.42, 6.56, 7.94], [3.05, 9.83, 7.94], [5.93, 9.83, 7.77], [4.51, 6.55, 7.77], [1.11, 8.65, 7.76], [3.36, 7.74, 7.76], [1.11, 11.02, 7.76], [3.36, 11.93, 7.76], [5.49, 6.56, 9.11], [4.95, 9.84, 9.11], [1.88, 13.11, 9.96], [2.59, 9.84, 9.96], [4.49, 9.84, 11.17], [5.94, 13.11, 11.17], [2.97, 13.11, 11.17], [1.5, 9.83, 11.17], [4.04, 11.9, 11.18], [0.43, 11.05, 11.18], [4.04, 7.77, 11.18], [0.43, 8.62, 11.18], [2.57, 9.84, 12.39], [1.9, 13.11, 12.39], [4.89, 9.84, 13.24], [5.55, 13.11, 13.24], [1.49, 13.11, 14.45], [2.98, 9.84, 14.45], [0.0, 9.84, 14.45], [4.47, 13.11, 14.45], [1.08, 8.62, 14.45], [3.4, 7.77, 14.45], [1.08, 11.05, 14.45], [3.4, 11.9, 14.45], [5.55, 6.56, 15.67], [4.89, 9.84, 15.67], [1.9, 13.11, 16.52], [2.57, 9.84, 16.52], [4.47, 9.84, 17.73], [0.0, 13.11, 17.73], [2.98, 13.11, 17.73], [1.49, 9.84, 17.73], [4.06, 11.9, 17.73], [0.41, 11.05, 17.73], [4.06, 7.77, 17.73], [0.41, 8.62, 17.73], [2.57, 9.84, 18.95], [1.9, 13.11, 18.95], [4.89, 9.84, 19.8], [5.55, 13.11, 19.8], [1.51, 0.0, 20.98], [2.97, 9.82, 21.0], [5.96, 9.84, 21.0], [4.47, 13.11, 21.0], [1.07, 8.63, 21.02], [3.4, 7.77, 21.01], [1.07, 11.06, 21.02], [3.4, 11.9, 21.03], [5.55, 6.56, 22.22], [4.89, 9.86, 22.23], [1.9, 13.11, 23.11], [2.56, 9.85, 23.12], [4.46, 9.82, 24.24], [0.02, 6.56, 24.28], [2.93, 6.56, 24.29], [1.51, 9.81, 24.37], [4.1, 11.92, 24.25], [0.47, 11.07, 24.33], [4.04, 7.76, 24.24], [0.35, 8.66, 24.36], [2.61, 9.65, 25.55], [1.8, 6.56, 25.43], [3.56, 4.36, 48.52], [4.82, 2.17, 49.29], [0.09, 2.18, 46.93], [1.6, 4.36, 46.8], [3.12, 13.1, 44.64], [4.61, 2.17, 44.68], [0.12, 2.16, 42.48], [1.61, 13.09, 42.48], [3.1, 13.09, 40.3], [4.59, 2.16, 40.3], [0.12, 2.16, 38.12], [1.61, 13.09, 38.12], [3.1, 13.09, 35.95], [4.59, 2.16, 35.95], [0.12, 2.16, 33.77], [1.61, 13.09, 33.77], [3.13, 13.1, 31.6], [4.58, 2.19, 31.62], [0.11, 2.16, 29.45], [1.59, 13.1, 29.49], [3.1, 13.11, 27.35], [4.73, 2.1, 27.27], [3.56, 8.73, 48.52], [4.82, 6.54, 49.29], [0.09, 6.55, 46.93], [1.6, 8.73, 46.8], [3.12, 4.36, 44.64], [4.61, 6.54, 44.68], [0.12, 6.54, 42.48], [1.61, 4.35, 42.48], [3.1, 4.35, 40.3], [4.59, 6.53, 40.3], [0.12, 6.54, 38.12], [1.61, 4.35, 38.12], [3.1, 4.35, 35.95], [4.59, 6.53, 35.95], [0.12, 6.54, 33.77], [1.61, 4.35, 33.77], [3.08, 4.37, 31.55], [4.6, 6.54, 31.59], [0.06, 6.55, 29.35], [1.55, 4.36, 29.39], [3.23, 4.24, 27.34], [4.62, 6.55, 27.17], [3.56, 13.1, 48.52], [4.82, 10.91, 49.29], [0.09, 10.92, 46.93], [1.6, 13.1, 46.8], [3.12, 8.73, 44.64], [4.61, 10.91, 44.68], [0.12, 10.91, 42.48], [1.61, 8.72, 42.48], [3.1, 8.72, 40.3], [4.59, 10.91, 40.3], [0.12, 10.91, 38.12], [1.61, 8.72, 38.12], [3.1, 8.72, 35.95], [4.59, 10.91, 35.95], [0.12, 10.91, 33.77], [1.61, 8.72, 33.77], [3.08, 8.71, 31.55], [4.58, 10.9, 31.62], [0.11, 10.93, 29.45], [1.55, 8.73, 29.39], [3.23, 8.86, 27.34], [4.73, 11.0, 27.27]], "relaxed_positions_A": [[4.72, 3.28, 6.71], [5.71, 0.0, 6.71], [1.42, 13.11, 7.94], [3.05, 3.28, 7.94], [5.93, 3.28, 7.77], [4.51, 13.11, 7.77], [1.11, 2.09, 7.76], [3.36, 1.18, 7.76], [1.11, 4.46, 7.76], [3.36, 5.37, 7.76], [5.49, 13.11, 9.11], [4.95, 3.28, 9.11], [1.88, 6.56, 9.96], [2.59, 3.28, 9.96], [4.49, 3.28, 11.17], [5.94, 6.56, 11.17], [2.97, 6.56, 11.17], [1.5, 3.28, 11.17], [4.04, 5.34, 11.18], [0.43, 4.49, 11.18], [4.04, 1.21, 11.18], [0.43, 2.06, 11.18], [2.57, 3.28, 12.39], [1.9, 6.56, 12.39], [4.89, 3.28, 13.24], [5.55, 6.56, 13.24], [1.49, 6.56, 14.45], [2.98, 3.28, 14.45], [0.0, 3.28, 14.45], [4.47, 6.56, 14.45], [1.08, 2.07, 14.45], [3.4, 1.21, 14.45], [1.08, 4.49, 14.45], [3.4, 5.34, 14.45], [5.55, 0.0, 15.67], [4.89, 3.28, 15.67], [1.9, 6.56, 16.52], [2.57, 3.28, 16.52], [4.47, 3.28, 17.73], [0.0, 6.56, 17.73], [2.98, 6.56, 17.73], [1.49, 3.28, 17.73], [4.06, 5.34, 17.73], [0.41, 4.49, 17.73], [4.06, 1.21, 17.73], [0.41, 2.07, 17.73], [2.57, 3.28, 18.95], [1.9, 6.56, 18.95], [4.89, 3.28, 19.8], [5.55, 6.56, 19.8], [1.48, 6.56, 21.01], [2.97, 3.29, 21.02], [5.96, 3.27, 21.01], [4.47, 6.56, 21.02], [1.07, 2.06, 21.01], [3.4, 1.21, 21.02], [1.07, 4.48, 21.02], [3.4, 5.34, 21.0], [5.58, -0.0, 22.22], [4.88, 3.26, 22.23], [1.91, 6.56, 23.03], [2.55, 3.28, 23.1], [4.46, 3.29, 24.27], [0.04, -0.0, 24.23], [3.0, 13.11, 24.29], [1.51, 3.3, 24.36], [4.05, 5.35, 24.23], [0.35, 4.45, 24.37], [4.09, 1.2, 24.21], [0.48, 2.04, 24.29], [2.62, 3.43, 25.54], [2.01, 13.11, 25.58], [4.72, 9.83, 6.71], [5.71, 6.56, 6.71], [1.42, 6.56, 7.94], [3.05, 9.83, 7.94], [5.93, 9.83, 7.77], [4.51, 6.55, 7.77], [1.11, 8.65, 7.76], [3.36, 7.74, 7.76], [1.11, 11.02, 7.76], [3.36, 11.93, 7.76], [5.49, 6.56, 9.11], [4.95, 9.84, 9.11], [1.88, 13.11, 9.96], [2.59, 9.84, 9.96], [4.49, 9.84, 11.17], [5.94, 13.11, 11.17], [2.97, 13.11, 11.17], [1.5, 9.83, 11.17], [4.04, 11.9, 11.18], [0.43, 11.05, 11.18], [4.04, 7.77, 11.18], [0.43, 8.62, 11.18], [2.57, 9.84, 12.39], [1.9, 13.11, 12.39], [4.89, 9.84, 13.24], [5.55, 13.11, 13.24], [1.49, 13.11, 14.45], [2.98, 9.84, 14.45], [0.0, 9.84, 14.45], [4.47, 13.11, 14.45], [1.08, 8.62, 14.45], [3.4, 7.77, 14.45], [1.08, 11.05, 14.45], [3.4, 11.9, 14.45], [5.55, 6.56, 15.67], [4.89, 9.84, 15.67], [1.9, 13.11, 16.52], [2.57, 9.84, 16.52], [4.47, 9.84, 17.73], [0.0, 13.11, 17.73], [2.98, 13.11, 17.73], [1.49, 9.84, 17.73], [4.06, 11.9, 17.73], [0.41, 11.05, 17.73], [4.06, 7.77, 17.73], [0.41, 8.62, 17.73], [2.57, 9.84, 18.95], [1.9, 13.11, 18.95], [4.89, 9.84, 19.8], [5.55, 13.11, 19.8], [1.51, -0.0, 21.0], [2.97, 9.83, 21.02], [5.96, 9.84, 21.01], [4.48, 13.11, 21.01], [1.07, 8.63, 21.02], [3.4, 7.77, 21.0], [1.07, 11.06, 21.01], [3.4, 11.9, 21.02], [5.56, 6.56, 22.23], [4.88, 9.85, 22.23], [1.9, 13.11, 23.1], [2.55, 9.83, 23.1], [4.46, 9.82, 24.27], [0.02, 6.56, 24.32], [2.94, 6.56, 24.3], [1.51, 9.81, 24.37], [4.09, 11.91, 24.22], [0.48, 11.07, 24.29], [4.05, 7.76, 24.24], [0.35, 8.66, 24.37], [2.62, 9.68, 25.54], [1.81, 6.56, 25.44], [3.56, 4.37, 48.52], [4.82, 2.18, 49.28], [0.1, 2.19, 46.92], [1.6, 4.38, 46.79], [3.12, 13.11, 44.63], [4.62, 2.18, 44.67], [0.12, 2.18, 42.47], [1.61, 13.11, 42.47], [3.11, 13.11, 40.29], [4.59, 2.18, 40.29], [0.12, 2.18, 38.12], [1.61, 13.11, 38.12], [3.11, 13.11, 35.94], [4.59, 2.18, 35.94], [0.12, 2.18, 33.76], [1.61, 13.11, 33.76], [3.14, 13.11, 31.62], [4.58, 2.2, 31.61], [0.13, 2.16, 29.48], [1.61, 13.11, 29.49], [3.09, 13.11, 27.33], [4.78, 2.09, 27.23], [3.56, 8.74, 48.52], [4.82, 6.56, 49.28], [0.1, 6.56, 46.92], [1.6, 8.75, 46.79], [3.12, 4.37, 44.63], [4.62, 6.56, 44.67], [0.12, 6.55, 42.47], [1.61, 4.36, 42.47], [3.11, 4.36, 40.29], [4.59, 6.55, 40.29], [0.12, 6.55, 38.12], [1.61, 4.36, 38.12], [3.11, 4.36, 35.94], [4.59, 6.55, 35.94], [0.12, 6.55, 33.76], [1.61, 4.36, 33.76], [3.09, 4.38, 31.56], [4.6, 6.55, 31.58], [0.08, 6.55, 29.37], [1.57, 4.36, 29.38], [3.26, 4.25, 27.36], [4.66, 6.55, 27.16], [3.56, 13.11, 48.52], [4.82, 10.93, 49.28], [0.1, 10.93, 46.92], [1.6, 13.12, 46.79], [3.12, 8.74, 44.63], [4.62, 10.93, 44.67], [0.12, 10.92, 42.47], [1.61, 8.73, 42.47], [3.11, 8.74, 40.29], [4.59, 10.92, 40.29], [0.12, 10.92, 38.12], [1.61, 8.73, 38.12], [3.11, 8.74, 35.94], [4.59, 10.92, 35.94], [0.12, 10.92, 33.76], [1.61, 8.73, 33.76], [3.09, 8.72, 31.56], [4.58, 10.9, 31.61], [0.13, 10.94, 29.48], [1.57, 8.74, 29.38], [3.26, 8.85, 27.36], [4.78, 11.01, 27.23]], "largest_force_eV_per_A": 0.055}, "run_times": ["structure search with the learned potential PET-MAD and D3 (210 atoms): 418 s on 16 vCPUs (Intel Xeon).", "r²SCAN+rVV10 potentials and edges of a bulk crystal in our DFT code, 2 runs (2 to 12 atoms): 4 to 7 s each on 16 vCPUs (AMD EPYC).", "HSE06 band edges of a bulk crystal in our DFT code, 2 runs (2 to 12 atoms): 8 to 29 s each on 16 vCPUs (AMD EPYC, Intel Xeon).", "r²SCAN+rVV10 relaxation of a slab in our DFT code, 3 runs (66 to 210 atoms): 91 to 1,681 s each on 16 vCPUs (AMD EPYC, Intel Xeon).", "r²SCAN+rVV10 single point of a slab in our DFT code, 3 runs (66 to 210 atoms): 44 to 350 s each on 16 vCPUs (AMD EPYC, Intel Xeon)."]}